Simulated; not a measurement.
{"film": "amorphous In–Ga–Zn oxide (In:Ga:Zn = 1:4:1)", "defect": "a doubly ionised oxygen vacancy", "series": "Oxygen vacancies in whole cells of amorphous In–Ga–Zn oxides, from film to film", "method": "Plane-wave PAW DFT in our DFT code, at the one k-point (¼, ¼, ¼) and at the film's own fixed lattice. r²SCAN found the structures, with the middle of a smooth cutoff at 330 eV in the searches and then at 540 eV. HSE06, DD-PBE0 and HISS are single points at those structures, at 510 eV. DD-PBE0 has 1/ε∞ = 0.294 of exact exchange, by the film's calculated ε∞, and HISS is a double range-separated hybrid. An even number of electrons was relaxed without spin, and then tested for a lower magnetic state in r²SCAN, but not in the hybrids. \"HSE06, relaxed\" has each structure converged again in HSE06. The search alone was at the k-point (½, ½, ½). A site is named by the metals about its O in the perfect film. A vacancy's site is the O's place that is left over when all O are matched to those by the least movement. The vacancy was relaxed at every O, and again with each near O halfway into it. Further starts came from a learned potential, which relaxed nine hard shakes at every O, and annealed the 16 lowest sites for 16 ps at up to 900 K. The neutral vacancy was relaxed at every O and about the lowest ionised forms, with metals drawn together, but had no anneal of its own, which may raise the level. A neutral form counts only if it keeps its electrons, though one that gives them to the conduction band may lie lower. A minimum or a hop wasn't kept if its atoms that move over 0.5 Å (16 or more, for a neutral form) form a chain across the cell, and so join their own images. A glass can relax for good when it's disturbed. So at low or limiting minima the defect was undone and the film relaxed, and any gain of over 0.05 eV was added back there, and at each minimum that is nearer to that film than to the first. That test can miss a gain, so a low site may still owe some of its depth to one. It can also find a gain that a form hadn't taken, which puts that form too high. A vacancy's O was put back in its own place and in other holes, 24 of them for the lowest sites. Hops between those minima were then tried in rounds, the likeliest to carry the flow first, by nudged elastic bands, and each saddle was converged and relaxed down both sides. It gets the lesser of their gains, and lies no lower than either. A converged elastic band also joins its own ends, at its top, and a low one that failed to was run longer, with twice the images. A band can step over a narrow saddle or a gain, or pass through a minimum or a hop that spans the cell, and so may join its ends too low. A minimum's chain across the cell was counted from the first film. But once the search had ended, up to two refused minima of charge +2 were tested further, if they lay over 0.05 eV under the lowest and had no chain as counted from a film that had relaxed for good. Each was kept if it stayed that low after more tests for a gain, and also after allowing for its change against plain vacancies in a cell four times as large. A gain that those tests found was also added back at any kept minimum that is nearer to its film than to every earlier one. The long-range barrier is the top of the lowest way that was found from a site to its own periodic image, over the cell's lowest site, without the zero-point energy. The diffusivity D is that of one defect in equilibrium on the whole periodic network, as the mean of three axes. The search aims at the lowest way in any direction, so D is often that of one channel, which repeats from cell to cell. Rates are from harmonic transition-state theory with quantum modes and no thermal expansion, times Skodje and Truhlar's tunnelling factor for a parabolic barrier. A prefactor is one saddle's rate divided by exp(−barrier/kT), so it includes the zero-point energy, which the barrier leaves out. Every method's rate has r²SCAN's prefactor, in which any other mode within 15 cm⁻¹ of zero counts as 15. The modes are the whole cell's, at the search's settings. A site's share of the time includes its vibrations' free energy, and a rate from the lowest site counts only for that site's share. Only the sites and saddles that matter most were converged at 540 eV, and have their own hybrids and modes. The rest keep the search's energies, moved as those moved on average, though a hybrid can reorder them by a few tenths of an eV. A linear fit of ours, of the hybrids' energies to interatomic distances, then picked any further minima of charge +2 that a hybrid might put under the lowest, and up to three of those were converged too. One was passed over if it lay in another relaxed film, or if its own or a neighbour's undoing showed a gain in r²SCAN, or by that fit one of over half its depth in a hybrid. No value is the fit's. It also picked saddles to converge, where their assumed heights made a hybrid's way across seem too low or too high. A step's free energy is never taken as lower than that of either end. Where unconverged minima more than halved D in that way, the weightiest were converged too. A missed hop would make D too low, and a missed deeper site too high. A real film also has rarer and deeper sites than one cell, and other defects that trap, so fewer defects should move more slowly there. A formation energy has the Fermi level at the same method's conduction edge, with the atoms at rest, counts O from ½O₂ and H from ½H₂, and has Kumagai and Oba's correction for a charge's images, as the mean over the cell's converged structures at that charge. The level is the Fermi level at which the lowest forms that were found at the two charges tie, wherever they lie in the cell. It's counted from that edge, so one in the gap is negative. D is the vacancy's, as the net flow of O that it carries, and not a tracer's. D at the edge is for the Fermi level at the conduction edge, if the ionised vacancy freely becomes the cell's lowest neutral one, which is assumed not to move. That one's hops would raise it, and a lower neutral form would lower it. It leaves out the charge +1, and the change in vibrations between those two. In, Ga and Zn count as bonded to O within 2.65, 2.35 and 2.5 Å, and to H within 2.45, 2.2 and 2.25. A bond to O is broken or made if it passes that by 0.15 Å on both sides.", "film's_making": "The film is modelled by 8 cubic, periodic and stoichiometric cells of 174 atoms, with no surface and no hydrogen of their own. A learned potential cooled each from a melt, at 10 K/ps from 1,900 to 700 K, at no pressure. r²SCAN relaxed the cells to zero pressure, though a cube keeps a shear stress of about 1 GPa, and aged them: it put a vacancy (neutral, and +2) or a proton at each O, or a hydride beside each metal atom, relaxed, undid that and relaxed again, and kept any form that was over 0.04 eV lower with no O–O or metal–metal bond. A wider search can still find lower ones. A sputtered or ALD film isn't made so, and its structure may differ.", "known_errors": "An ionised vacancy's change fills much of so small a cell, so one cell's figures are rough. In six cells of different compositions, r²SCAN's search went on with more starts at every O, about 65% more hops and a longer anneal at 1,000 K. That found a lower way across in three, by 0.10 to 0.32 eV, and moved the barrier by 0.13 eV (root mean square; 9%) and D at 300 °C by 0.9 of a decade. In 12 cells the lowest site and the two weightiest saddles were converged again in a cell eight times as large, in r²SCAN at the lower cutoff and with no new search. The heights of 19 saddles moved by 0.27 eV (root mean square; 19% of the mean barrier), and by up to 0.8, while 5 didn't converge. None of those cells was of lowered density. A minimum that is nearer to several relaxed films than to the first takes the greatest of their gains, which may be too much. At the search's own sites every method takes r²SCAN's gain, which the lowest has in about a third of the cells. Some of a site's depth in a hybrid may be a gain of the film's that r²SCAN lacks. The remaining tests were of single hops in such films. At the full cutoff and with opposite finite differences, 12 hops' r²SCAN prefactors moved by 0.08 of a decade (root mean square; 20%), but the harmonic approximation itself wasn't tested. At the same structures, 31 r²SCAN barriers differed in VASP by 0.05 eV (root mean square; 6%). Against the RPA at the same structures, 36 barriers of defects with H were on average 12% lower in r²SCAN, and 7 to 8% in HSE06 and DD-PBE0, while HISS's scattered by 12%. For 24 of bare vacancies, the root mean square difference was 5% in HSE06 and DD-PBE0, 10% in r²SCAN and 14% in HISS.", "lab_check": "We found no measured barrier or rate that is known to be this defect's, so these values are unchecked. Models of films' anneals and transistors' drift that were built on like calculations have missed their tests against measurements.", "cell": {"name": "cell 1", "atoms": "In12 Ga48 Zn12 O102", "side_Å": 12.91, "film's_density_g/cm³": 5.53, "defects_per_cm³": "5e+20"}, "search": "800 relaxations and 630 tried hops gave 510 minima and 247 saddles that were kept. Of those, 7 sites and 6 tops were converged at 540 eV and kept, which in r²SCAN at 300 °C have 96% of the defect's time and 94% of the resistance. The main ones are given.", "lowest_sites": [{"site": "O 154 (Ga3)", "film's_change": {"furthest_move": "Zn by 0.98 Å", "move_over_0.5_Å": "1 Zn and 2 O", "bonds_broken": "2 In–O and 1 Zn–O", "bonds_made": "1 Zn–O"}, "over_the_lowest_eV": {"r²SCAN": 0.0, "HSE06": 0.0, "DD-PBE0": 0.0, "HISS": 0.02, "HSE06, relaxed": 0.0}, "share_of_the_defect's_time_in_r²SCAN": {"100 °C": "35%", "400 °C": "22%"}}, {"site": "O 154 (Ga3)", "film's_change": {"furthest_move": "Zn by 1.04 Å", "move_over_0.5_Å": "2 Zn and 2 O", "bonds_broken": "2 In–O and 2 Zn–O", "bonds_made": "2 Zn–O"}, "over_the_lowest_eV": {"r²SCAN": 0.03, "HSE06": 0.04, "DD-PBE0": 0.05, "HISS": 0.09, "HSE06, relaxed": 0.03}, "share_of_the_defect's_time_in_r²SCAN": {"100 °C": "31%", "400 °C": "30%"}}, {"site": "O 154 (Ga3)", "film's_change": {"furthest_move": "Zn by 0.99 Å", "move_over_0.5_Å": "1 Zn and 4 O", "bonds_broken": "3 In–O and 1 Zn–O", "bonds_made": "2 Zn–O"}, "over_the_lowest_eV": {"r²SCAN": 0.05, "HSE06": 0.01, "DD-PBE0": 0.0, "HISS": 0.0, "HSE06, relaxed": 0.02}, "share_of_the_defect's_time_in_r²SCAN": {"100 °C": "6%", "400 °C": "9%"}}], "lowest_way_across_in_r²SCAN": {"steps": 15, "sites": "O 149 (InGa2), O 123 (InGa2), O 111 (InGa2), O 170 (Ga2Zn2), O 154 (Ga3), O 160 (Ga3), O 149 (InGa2)"}, "limiting_steps": [{"step": "O moves into the vacancy", "top": "a saddle", "sites": ["Ga3", "InGa2"], "O_moves_Å": 2.06, "film's_change": {"furthest_move": "O by 2.06 Å", "move_over_0.5_Å": "4 O", "bonds_broken": "3 Ga–O and 1 Zn–O", "bonds_made": "3 Ga–O"}, "moving_O's_metals": "Ga at 1.75 Å (4 O), In at 2.00 Å (5 O)", "atoms_within_3.5_Å_of_the_moving_O_xyz": "O 0.00 0.00 0.00; Ga 1.28 -0.78 -0.90; In -1.50 0.65 1.16; O 0.15 -1.23 -2.49; O -0.40 -0.12 2.92; O 2.17 -2.20 -0.22; O 2.69 0.28 -1.55; O -0.98 2.63 1.38; Ga -0.67 0.39 -3.10; Ga 0.88 -1.54 2.67; O -3.18 0.40 -0.07", "imaginary_wavenumber_cm⁻¹": 127, "over_the_lowest_site_eV": {"r²SCAN": 2.05, "HSE06": 2.24, "DD-PBE0": 2.27, "HISS": 2.42, "HSE06, relaxed": 2.25}, "prefactor_from_r²SCAN's_lowest_site_THz": {"100 °C": 0.21, "200 °C": 0.19, "300 °C": 0.19, "400 °C": 0.18}, "share_of_the_network's_resistance_in_r²SCAN": {"100 °C": "45%", "400 °C": "24%"}, "sets_the_barrier_in": ["r²SCAN", "HSE06", "DD-PBE0", "HSE06, relaxed"]}, {"step": "O moves into the vacancy", "top": "a saddle", "sites": ["InGa2", "Ga3"], "O_moves_Å": 2.09, "film's_change": {"furthest_move": "O by 2.09 Å", "move_over_0.5_Å": "4 O", "bonds_broken": "3 Ga–O", "bonds_made": "2 Ga–O and 1 Zn–O"}, "moving_O's_metals": "Ga at 1.76 Å (4 O), In at 1.99 Å (5 O)", "atoms_within_3.5_Å_of_the_moving_O_xyz": "O 0.00 0.00 0.00; Ga 1.45 -0.53 -0.83; In -1.29 0.94 1.19; O 0.39 -0.93 -2.48; O -0.14 0.31 2.91; O 2.38 -1.93 -0.13; O -3.05 0.71 0.03; Ga 1.00 -1.18 2.75; Ga -0.53 0.68 -3.05; O 2.80 0.63 -1.41; O -0.78 2.93 1.29; Ga -0.59 -2.55 -2.07; O 0.51 -2.76 2.00; O -2.10 -2.57 -1.06", "imaginary_wavenumber_cm⁻¹": 122, "over_the_lowest_site_eV": {"r²SCAN": 2.1, "HSE06": 2.31, "DD-PBE0": 2.39, "HISS": 2.61, "HSE06, relaxed": 2.32}, "prefactor_from_r²SCAN's_lowest_site_THz": {"100 °C": 0.67, "200 °C": 0.56, "300 °C": 0.51, "400 °C": 0.48}, "share_of_the_network's_resistance_in_r²SCAN": {"100 °C": "35%", "400 °C": "29%"}}, {"step": "O moves into the vacancy", "top": "a saddle", "sites": ["InGa2", "InGa2"], "O_moves_Å": 2.12, "film's_change": {"furthest_move": "O by 2.12 Å", "move_over_0.5_Å": "5 O", "bonds_broken": "3 Ga–O and 2 Zn–O", "bonds_made": "4 Ga–O"}, "moving_O's_metals": "Ga at 1.75 Å (4 O), In at 1.99 Å (5 O)", "atoms_within_3.5_Å_of_the_moving_O_xyz": "O 0.00 0.00 0.00; Ga 1.45 -0.49 -0.84; In -1.27 0.97 1.19; O 0.39 -0.89 -2.50; O -0.10 0.34 2.87; O 2.37 -1.90 -0.15; O -3.01 0.71 0.02; Ga 1.01 -1.15 2.74; O 2.81 0.65 -1.42; Ga -0.57 0.69 -3.11; Ga -0.58 -2.50 -2.04; O -0.79 2.97 1.22; O 0.51 -2.72 1.98; O -2.09 -2.55 -1.03", "imaginary_wavenumber_cm⁻¹": 118, "over_the_lowest_site_eV": {"r²SCAN": 2.12, "HSE06": 2.26, "DD-PBE0": 2.3, "HISS": 2.42, "HSE06, relaxed": 2.25}, "prefactor_from_r²SCAN's_lowest_site_THz": {"100 °C": 0.49, "200 °C": 0.48, "300 °C": 0.48, "400 °C": 0.47}, "share_of_the_network's_resistance_in_r²SCAN": {"100 °C": "13%", "400 °C": "20%"}, "sets_the_barrier_in": ["HISS"]}], "long-range_barrier_eV": {"r²SCAN": 2.05, "HSE06": 2.24, "DD-PBE0": 2.27, "HISS": 2.42, "HSE06, relaxed": 2.25}, "its_range_across_methods": {"eV": 0.37, "percent_of_their_mean": 17}, "that_barrier_plus_the_lowest_site's_formation_energy_eV": {"r²SCAN": 3.99, "HSE06": 4.33, "DD-PBE0": 5.34, "HISS": 5.37, "HSE06, relaxed": 4.42}, "plainly_relaxed_vacancies_over_the_lowest_site_in_r²SCAN_eV": {"least": 0.0, "median": 2.42}, "level_(+2/0)_between_the_lowest_forms,_from_the_conduction_edge_eV": {"r²SCAN": 0.57, "HSE06": 0.34, "DD-PBE0": -0.13, "HISS": 0.03, "HSE06, relaxed": 0.31}, "diffusivity": {"100 °C": {"log10_of_D_in_cm²/s": {"r²SCAN": -30.7, "HSE06": -33.2, "DD-PBE0": -33.8, "HISS": -35.4, "HSE06, relaxed": -33.2}, "range_in_decades": 4.6, "log10_of_D_at_the_edge": {"r²SCAN": -30.7, "HSE06": -33.2, "DD-PBE0": -36.9, "HISS": -35.4, "HSE06, relaxed": -33.2}}, "200 °C": {"log10_of_D_in_cm²/s": {"r²SCAN": -24.9, "HSE06": -26.8, "DD-PBE0": -27.3, "HISS": -28.6, "HSE06, relaxed": -26.8}, "range_in_decades": 3.7, "log10_of_D_at_the_edge": {"r²SCAN": -24.9, "HSE06": -26.8, "DD-PBE0": -29.6, "HISS": -28.6, "HSE06, relaxed": -26.8}}, "300 °C": {"log10_of_D_in_cm²/s": {"r²SCAN": -21.1, "HSE06": -22.6, "DD-PBE0": -23.0, "HISS": -24.1, "HSE06, relaxed": -22.7}, "range_in_decades": 3.0, "log10_of_D_at_the_edge": {"r²SCAN": -21.1, "HSE06": -22.6, "HSE06, relaxed": -22.7}}, "400 °C": {"log10_of_D_in_cm²/s": {"r²SCAN": -18.5, "HSE06": -19.7, "DD-PBE0": -20.1, "HISS": -21.0, "HSE06, relaxed": -19.7}, "range_in_decades": 2.6, "log10_of_D_at_the_edge": {"r²SCAN": -18.5, "HSE06": -19.7, "DD-PBE0": -21.5, "HISS": -21.1, "HSE06, relaxed": -19.7}}}, "Arrhenius_fit_of_D": {"activation_energy_eV": {"r²SCAN": 2.04, "HSE06": 2.24, "DD-PBE0": 2.27, "HISS": 2.39, "HSE06, relaxed": 2.24}, "log10_of_D0_in_cm²/s": {"r²SCAN": -3.2, "HSE06": -3.0, "DD-PBE0": -3.1, "HISS": -3.2, "HSE06, relaxed": -3.0}}, "notes": ["The defect was undone at 61 minima of charge +2, and gains of up to 0.53 eV were added back at 55 of all 510. Without that, r²SCAN's barrier in the search would be 1.87 eV and not 2.06.", "The closing checks raised the way's top by 0.29 eV in r²SCAN, and no other way was tried after that."], "run_times": ["rough r²SCAN relaxations of a search, in our DFT code, 225 runs (174 atoms): 7 to 35 s each on one H200.", "rough r²SCAN searches for saddles, from guesses or nudged elastic bands, with their descents, in our DFT code, 206 runs (173 atoms): 23 to 148 s each on one H200.", "rough r²SCAN searches for saddles, from guesses or nudged elastic bands, with their descents, in our DFT code, 4 runs (173 atoms): 41 to 80 s each on one H100.", "rough r²SCAN relaxations of a search, in our DFT code, 6 runs (174 atoms): 10 to 21 s each on one H100.", "rough r²SCAN nudged elastic bands with twice the images, and their saddles and descents, in our DFT code, 3 runs (173 atoms): 42 to 49 s each on one H200.", "rough r²SCAN nudged elastic bands with twice the images, and their saddles and descents, in our DFT code (173 atoms): 51 s on one H100.", "r²SCAN relaxation and single point, in our DFT code, 7 runs (173 atoms): 11 to 13 s each on one H200.", "single points in HSE06, DD-PBE0, HISS, with the search for lower states, in our DFT code, 13 runs (173 atoms): 36 to 49 s each on one H200.", "HSE06 relaxation and single point, in our DFT code, 7 runs (173 atoms): 19 to 30 s each on one H200.", "the whole cell's rough r²SCAN force constants, by finite differences, in our DFT code, 13 runs (173 atoms): 115 to 127 s each on one H200.", "r²SCAN saddle search and single point, in our DFT code, 5 runs (173 atoms): 12 to 17 s each on one H200.", "HSE06 saddle search and single point, in our DFT code, 6 runs (173 atoms): 23 to 27 s each on one H200.", "r²SCAN saddle search and single point, in our DFT code (173 atoms): 13 s on one H100.", "the molecule O₂ in each method, in our DFT code (2 atoms): 68 s on one H200."]}